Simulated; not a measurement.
{"formula": "Sc5Zn4In", "space_group": "P4/mmm", "property": "Bader charges", "method": {"name": "r²SCAN, with Bader's analysis of the density", "program": "our DFT code", "known_error": "In our tests on over 100 crystals, our DFT code's and VASP's mean charges of an element differed by 0.01 e in the median, and by about 0.3 e at most, in perchlorates, where our DFT code's match a calculation with all the electrons."}, "notes": ["Sites are numbered by element in the order of the structure's list, and are given only where an element's atoms differ by 0.05 e or more.", "A Bader charge is not an oxidation state: in a salt it's usually smaller, and in an alloy it also counts how the atoms share the space.", "Our own script averages the atoms' charges, and gives any maximum of the density on a bond between two like atoms of a non-metal or metalloid to those atoms.", "Electrons between the atoms, as in an electride, count as an atom's unless the density has a maximum there."], "caution": "The crystal's structure or ground state is in some doubt; see the notes after the results.", "structure": {"cell": {"a": 3.335, "c": 17.28}, "sites": [["Sc", "1a", 0, 0, 0], ["Sc", "2g", 0, 0, 0.1926], ["Sc", "2g", 0, 0, 0.3841], ["Zn", "2h", 0.5, 0.5, 0.0978], ["Zn", "2h", 0.5, 0.5, 0.2862], ["In", "1d", 0.5, 0.5, 0.5]], "relaxed_in": "r²SCAN", "starting_structure": "a guess, made by putting other elements into a known structure and scaling its cell"}, "values": {"mean_charges_e": {"Sc": 1.42, "Zn": -1.44, "In": -1.32}, "charges_of_unlike_sites_e": {"Sc1": 1.45, "Sc2": 1.44, "Sc3": 1.38}, "mean_basin_volumes_Å3": {"Sc": 12.6, "Zn": 24.6, "In": 31.0}}, "ground_state": {"method": "r²SCAN", "program": "our DFT code", "energy_above_hull_meV_per_atom": 0, "magnetic_order": "antiferromagnetic", "kind_of_order_is_decided_in_this_method": false}, "notes_on_the_results": {"notes": ["The remaining notes are on the crystal's structure and ground state.", "The magnetic order is undecided, since the lowest states are too close to rank with confidence. DFT often gives a metal weak moments that the real one lacks, so this one's may not be real."]}, "run_times": {"this_property": ["Our DFT code, r²SCAN single point with Bader charges (20 atoms, 242 k-points, spin-polarised): 55 s on 16 vCPUs (AMD EPYC)."]}}